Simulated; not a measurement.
{"property": "local vibrational modes of a defect", "host": "4H-SiC", "formula": "SiC", "defect": "F on a site of C paired with a vacancy of Si", "symbol": "F_C–v_Si", "charge": "-3", "space_group_of_the_host": "P6_3mc", "series": ["Local modes of F on a site of C paired with another defect, in 4H-SiC", "Local modes of F_C–v_Si in 4H-SiC, by charge", "Local modes of F_C–v_Si(-3) across hosts"], "method": "Every value is calculated by DFT, and not measured, in the plane-wave PAW program VASP 6.6.1, and is in the meta-GGA r²SCAN unless it's under another method's name. The cell has 96 sites, on the lattice of r²SCAN in our DFT code, with one mean-value k-point, a cutoff of 500 eV and the PAW files C_GW_new, F_GW_new and Si. Its charge has a uniform background, and its forces no correction for that. Each run began with a rough one in PBEsol, from neutral atoms, whose mismatch in charge can set off a BRMIX warning there. The form and spin that it starts from were the lowest at this charge in HSE06, in a search of many sites, shapes and spins in our DFT code, on an earlier build, in which this charge is stable for some Fermi levels. That leaves out states whose carrier spreads into the host's bands. Such a search misses a lower form in about 4% of cases. r²SCAN relaxed that start, and moved the light atom (F#1) by ±0.02 Å along three axes. The other force constants began as the perfect supercell's in r²SCAN, with guessed springs for new bonds. Those that a local mode needs were then calculated, by further moves along it, until at least 95% of it lay along calculated moves. That analysis is by our own code. To compare methods, the screened hybrid HSE06 and the GGAs PBEsol and RPBE were each set to relax the defect in that cell, and to move one light atom there along its stiffest axis. All keep that one lattice. Each method's own would change its values. There is no dispersion term, spin–orbit coupling, temperature or zero-point expansion of the lattice.", "lab_check": "For modes of heavier atoms, r²SCAN passed a check against 45 measured lines in semiconductors, with none in an oxide. It found no mode for one. Its harmonic values of the rest were 2.0% off on average and 9% at worst, and its changes between defects in one host were 8% off, with the right sign in 269 of the 270 that were over 3%. HSE06 was about 2% off, and PBEsol and RPBE 3 to 4% too low. Over both H and heavier atoms, 45 isotope shifts were 4.6% off. Most of the measured lines were read in abstracts, reviews and tables, and no mode in a gap of the host's bands was among them.", "known_error": "In 95 defects in oxides, nitrides and other crystals with wide gaps, a cell of about twice this size changed local modes by 0.5% on average and 2.6% at most, but for one that relaxed otherwise. A 2×2×2 k-mesh changed those of about 120 defects by 0.2% on average and 3% at most. Harder PAW files at 950 eV changed 115 defects' modes by 0.5% on average and 7% at most. Moving every atom changed three defects' by at most 0.2%. A mode near a band's edge can count as local in one cell and not in another, and one can be missed if it's weakly localised, above all in a gap, or if it lies mostly on a displaced neighbour. Under 1,000 cm⁻¹ HSE06's values, which come from its forces, are now and then rough. ", "definitions": "A local mode here lies outside the perfect crystal's phonon bands (over 1% above their top, or in a gap and 2.5% clear of them), and has at least 30% of its kinetic energy on the light atoms and their neighbours. The defect's other atoms may have modes of their own, which are given apart, and only where they were calculated and lie over 2% above the bands. The point group is that of the atoms within about 3 Å of the defect, to 0.05 Å. Modes that it makes degenerate are given as one, at their mean, since the cell's shape and its k-points can split them, and can lower the point group too. Wavenumbers are harmonic unless they're called anharmonic, and are for each element's commonest isotope. Whether a mode shows in infrared absorption or Raman scattering isn't calculated. A light atom's force constants and own wavenumbers are with every other atom held, along its three principal axes, and aren't lines of a spectrum. Its quartiles are those of the wavenumbers among which its kinetic energy along that axis is shared once all atoms move. Inside the host's bands these are rough, since they rest mostly on the perfect crystal's force constants, and are no sharp lines. A small v is a vacancy.", "structure_in_r²SCAN": {"shape": "One F lies 0.89 Å from a 4-fold site of C, with 1 Si at 1.62 Å. A 4-fold site of Si is empty, 1.63 Å from the F.", "point_group": "C1", "atoms_Å": {"F#1": "0.000 0.000 0.000", "Si#2": "-0.489 1.524 0.256"}, "largest_force_left_eV/Å": 0.005}, "electrons_in_r²SCAN": {"net_spin_μB": 0, "least_gap_within_one_spin_at_the_k_point_eV": 1.43, "energies_of_other_net_spins_above_it_unrelaxed_eV": {"2 μB": 1.52}}, "top_of_the_host's_phonon_bands_in_r²SCAN": "956 cm⁻¹, from the force constants of a perfect cell of 160 sites. Those lack the long-range field of the longest longitudinal optical waves, which may lie higher, or in a gap. Without that field a gap among the optical bands can also close, and a mode in it then isn't listed.", "local_modes": "In r²SCAN none was found about F#1, whose motion is shared among the host's own modes, or only weakly localised.", "light_atoms_in_r²SCAN": [{"atom": "F#1", "neighbours_Å": {"Si#2": 1.62}, "principal_axes": [{"axis": "-0.23 0.95 0.19", "force_constant_eV/Å²": 27.7, "own_wavenumber_cm⁻¹": 630, "quartiles_cm⁻¹": [300, 740, 810]}, {"axis": "0.86 0.11 0.51", "force_constant_eV/Å²": 6.22, "own_wavenumber_cm⁻¹": 298, "quartiles_cm⁻¹": [220, 270, 330]}, {"axis": "-0.46 -0.28 0.84", "force_constant_eV/Å²": 3.76, "own_wavenumber_cm⁻¹": 232, "quartiles_cm⁻¹": [170, 170, 210]}]}], "own_wavenumber_of_F#1_along_its_stiffest_axis": {"by_method_cm⁻¹": {"r²SCAN": 630, "HSE06": 637, "PBEsol": 591, "RPBE": 585, "r²SCAN with harder PAW files at 950 eV": 632}, "methods'_range_as_%_of_their_mean": 8.6}, "bonds_by_method_Å": {"F#1–Si#2": {"r²SCAN": 1.62, "HSE06": 1.616, "PBEsol": 1.642, "RPBE": 1.648, "r²SCAN with harder PAW files at 950 eV": 1.622}}, "host_crystal": {"primitive_cell_Å": ["3.0779 0.0000 0.0000", "-1.5390 2.6655 0.0000", "0.0000 0.0000 10.0772"], "supercell_matrices": {"96 sites": [[4, 2, 0], [-2, 2, 0], [1, 2, 1]]}}, "run_times": ["r²SCAN relaxation, force constants and local modes, in VASP, in the small cell (95 atoms): 540 s on 16 vCPUs (AMD EPYC).", "HSE06 relaxation and displacements, in VASP, in the small cell (95 atoms): 836 s on 32 vCPUs (AMD EPYC).", "PBEsol relaxation and displacements, in VASP, in the small cell (95 atoms): 212 s on 16 vCPUs (AMD EPYC).", "RPBE relaxation and displacements, in VASP, in the small cell (95 atoms): 213 s on 16 vCPUs (AMD EPYC).", "r²SCAN relaxation and displacements, in VASP, in the small cell, with harder PAW files at 950 eV (95 atoms): 3,931 s on 16 vCPUs (AMD EPYC).", "r²SCAN single point at another spin, in VASP, in the small cell (95 atoms): 137 s on 16 vCPUs (Intel Xeon)."]}